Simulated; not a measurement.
{"formula": "RbCmS4", "space_group": "P4/nbm", "property": "magnetic ground state among collinear orders", "method": {"name": "r²SCAN+rVV10", "program": "dft", "known_error": "On compounds of Ce, Yb and the actinides in our tests, it told rightly whether a magnet has a net moment or is an antiferromagnet in 29 of 41, and gave moments to 30 of 43 that have no magnetic order."}, "notes": ["The moments are spins alone, and a site's is that within a sphere whose radius is about 0.4 of its atom's shortest bond.", "The values with spin–orbit coupling rest on a further run, with no atom moved and the spins started along c. All the others leave it out.", "Nearly all the compounds of Cm from which the hull is built are copies of like elements' compounds, so a missing competing phase is likelier than usual.", "The gap in r²SCAN+rVV10 is typically 20 to 30% too narrow, by our tests."], "caution": "Some of these results are doubtful; see the notes after them.", "structure": {"origin_choice": 2, "cell": {"a": 5.997, "c": 8.214}, "sites": [["Rb", "2a", 0.25, 0.25, 0], ["Cm", "2b", 0.25, 0.25, 0.5], ["S", "8m", 0.1259, 0.8741, 0.2985]], "relaxed_in": "r²SCAN+rVV10", "starting_structure": "a guess, made by putting other elements into another crystal's structure, with its cell estimated from like compounds, by learned potentials and a fit to DFT's volumes"}, "values": {"magnetic_order": "antiferromagnetic", "kind_of_order_is_decided_in_this_method": true, "net_moment_μB_per_formula_unit": 0.0, "site_moments_μB": {"Cm": [6.73, -6.73]}, "with_spin_orbit": {"sizes_of_spin_moments_μB": {"Cm": 6.56}}, "without_it_on_the_same_k_points": {"sizes_of_spin_moments_μB": {"Cm": 6.73}}, "list_of_orders": [{"order": "spins opposed in all of the Cm–Cm pairs at 4.24 Å, none at 6.00 Å and all at 8.21 Å", "energy_meV_per_magnetic_atom": -16.4}, {"order": "the ground state's order (spins opposed in all of the Cm–Cm pairs at 4.24 Å, none at 6.00 Å and none at 8.21 Å)", "energy_meV_per_magnetic_atom": -16.4}, {"order": "spins opposed in half of the Cm–Cm pairs at 4.24 Å, all at 6.00 Å and all at 8.21 Å", "energy_meV_per_magnetic_atom": -11.1}, {"order": "spins opposed in half of the Cm–Cm pairs at 4.24 Å, all at 6.00 Å and none at 8.21 Å", "energy_meV_per_magnetic_atom": -11.1}, {"order": "parallel spins", "energy_meV_per_magnetic_atom": 0}]}, "ground_state": {"method": "r²SCAN+rVV10", "program": "dft", "energy_above_hull_meV_per_atom": 2}, "notes_on_the_results": {"notes": ["By their coarse meshes of k-points, the list's energies can be several meV off.", "Spins are opposed in all of the Cm–Cm pairs at 4.24 Å and in none at 6.00 Å. The spins form alternating (100) layers, 3.0 Å apart.", "This is the lowest state found from eight collinear starts. The list's distances and energies, per Cm, are from rougher runs with fewer k-points, on the structure relaxed from parallel spins. With the full k-points, and relaxed only where that promised a gain, this state lies 16.2 meV per Cm below parallel spins. Relaxing this order promised next to no gain, so its structure is the one to which the parallel start relaxed. The list leaves out further states, from −10.4 up."]}}